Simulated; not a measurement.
{"formula": "TiCrC", "space_group": "P-62m", "property": "Bader charges", "method": {"name": "r²SCAN, with Bader's analysis of the density", "program": "our DFT code", "known_error": "In our tests on over 100 crystals, our DFT code's and VASP's mean charges of an element differed by 0.01 e in the median, and by about 0.3 e at most, in perchlorates, where our DFT code's match a calculation with all the electrons."}, "notes": ["Sites are numbered by element in the order of the structure's list, and are given only where an element's atoms differ by 0.05 e or more.", "A Bader charge is not an oxidation state: in a salt it's usually smaller, and in an alloy it also counts how the atoms share the space.", "Our own script averages the atoms' charges, and gives any maximum of the density on a bond between two like atoms of a non-metal or metalloid to those atoms.", "Electrons between the atoms, as in an electride, count as an atom's unless the density has a maximum there.", "The remaining notes are on the crystal's structure and ground state.", "r²SCAN can give a metal moments that are too large, or that the real one lacks, and can choose the wrong order."], "values": {"mean_charges_e": {"Ti": 1.4, "Cr": 0.41, "C": -1.8}, "charges_of_unlike_sites_e": {"C1": -1.7, "C2": -1.86}, "mean_basin_volumes_Å3": {"Ti": 8.7, "Cr": 10.4, "C": 11.3}}, "structure": {"cell": {"a": 5.886, "c": 3.047}, "sites": [["Ti", "3f", 0.4095, 0, 0], ["Cr", "3g", 0.7516, 0, 0.5], ["C", "1a", 0, 0, 0], ["C", "2d", "1/3", "2/3", 0.5]], "relaxed_in": "r²SCAN", "starting_structure": "a guess, made by putting other elements into a known structure and scaling its cell"}, "ground_state": {"method": "r²SCAN", "program": "our DFT code", "energy_above_hull_meV_per_atom": 300, "magnetic_order": "ferromagnetic"}, "run_times": {"this_property": ["Our DFT code, r²SCAN single point with Bader charges (9 atoms, 1,296 k-points, spin-polarised): 1.7 min on 4 vCPUs (AMD EPYC)."]}}